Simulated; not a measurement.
{"subject": "Segregation of Hf to the Σ9 (221)[1-10] symmetric tilt boundary of Cu (fcc)", "series": ["Guests at the Σ9 (221)[1-10] symmetric tilt boundary of Cu (fcc), in which the guest changes", "Hf at the grain boundaries of Cu (fcc), in which the boundary changes", "Hf at the Σ9 (221)[1-10] symmetric tilt boundary of fcc metals, in which the host changes"], "method": "Plane-wave PAW r²SCAN, at a cutoff of 450 eV, with no spin–orbit coupling, zero-point energy or entropy. The periodic cell has 160 sites and one guest for every 0.77 nm² of the boundary, 9.1 Å from its images. Its size is fixed, and its second boundary, whose atoms are held, is 12.2 Å away. The learned potential PET-MAD proposed forms at the boundary from 21 starts. r²SCAN relaxed 6 of those forms, mostly the likeliest to be lowest. The perfect crystal, in a cell of 108 sites, was searched likewise. The starts had the guest both on sites and in holes, and an atom that it replaces goes to the perfect crystal. A guest beside a vacancy wasn't tried, and a large one may lie lower there. Relaxations ran to 0.015 eV/Å, looser than the program's default, on 5 k-points with a Gaussian smearing of 0.25 eV. Each energy is a single point on 31 k-points, at a smearing of 0.15 eV, with a search for lower electronic states, extrapolated to no smearing. In those the program solves a few k-points and interpolates to the rest, which isn't its default, and the search's trials take a coarser mesh. The other cells' meshes are about as dense. The other methods are such single points on r²SCAN's lowest structures, scaled to their own volume of Cu: PBEsol (360 eV, lengths × 0.9964) and RPBE (360 eV, lengths × 1.0269). Neighbours are an element's atoms up to 1.25 times as far as its nearest. A segregation energy is a form's energy less that of the guest's lowest form in the perfect crystal, so a negative one means that the boundary binds it. Whether the guest would dissolve or precipitate isn't tested.", "known_errors": "In our tests on 14 cases in metals, twice the area moved the lowest segregation energy by 0.04 eV on average (6% of the mean size, and at most 0.20 eV), and the change in the work of separation by 0.05 eV on average (5% of the mean size, and at most 0.39 eV). Harder searches on other potentials found a form over 0.05 eV lower, in the bulk or at the boundary, in none of 40 random cases, and on the faces in 1 of 40.", "lab_check": "This sort missed its lab check, of segregation energies in metals. Differences between guests' enthalpies in one metal were off by 0.43 eV, or 139% of their measured size. The median of three of our higher-energy boundaries stood for a polycrystal. Ours is the lowest site's energy at 0 K, while a measurement is made hot, and averages over many sites.", "clean_boundary": {"method": "r²SCAN", "crystal": "fcc", "sigma": 9, "disorientation_deg": 38.94, "energy_J_m2": 0.876, "excess_volume_A": 0.25, "work_of_separation_J_m2": 2.66, "roomiest_hole_radius_A": 1.96, "roomiest_hole_radius_in_the_bulk_A": 1.79, "repeat_in_coincidence_cells": 1, "found_by": "A search of 1,177 trials on interatomic potentials, ranked by the learned PET-MAD, varied the grains' slide, the boundary's number of atoms and its repeat, at the crystal's composition. r²SCAN relaxed the lowest candidates, and this is the lowest of those that ended soundly, or the simplest that ties with it."}, "in_the_perfect_crystal": [{"form": "in place of Cu", "r²SCAN": {"site_without_the_guest": {"neighbours": "12 Cu at a mean 2.53 Å", "Voronoi_volume_A3": 11.4}, "guest_to_neighbours_A": {"Cu": [2.62, 2.62, 2.62, 2.62, 2.62, 2.62, 2.62, 2.62, 2.62, 2.62, 2.62, 2.62]}, "guest_Voronoi_volume_A3": 12.7, "largest_move_of_the_host_A": 0.09, "guest_Bader_charge_e": 1.55}}], "at_the_boundary": [{"form": "in place of Cu, 1.1 Å from the plane (the roomiest site)", "such_places_per_nm2": 10.43, "r²SCAN": {"site_without_the_guest": {"neighbours": "10 Cu at a mean 2.50 Å", "Voronoi_volume_A3": 12.4}, "guest_off_that_site_A": 0.47, "guest_to_neighbours_A": {"Cu": [2.49, 2.6, 2.6, 2.65, 2.65, 2.72, 2.75, 2.76, 2.83, 2.83, 2.91, 3.06, 3.06]}, "guest_Voronoi_volume_A3": 14.3, "largest_move_of_the_host_A": 0.41, "guest_Bader_charge_e": 1.65, "segregation_energy_eV": -0.59}}, {"form": "in place of Cu, 1.6 Å from the plane", "such_places_per_nm2": 10.43, "r²SCAN": {"site_without_the_guest": {"neighbours": "12 Cu at a mean 2.58 Å", "Voronoi_volume_A3": 12.1}, "guest_to_neighbours_A": {"Cu": [2.57, 2.57, 2.59, 2.59, 2.61, 2.61, 2.74, 2.74, 2.75, 2.77, 2.77, 2.85, 3.13]}, "guest_Voronoi_volume_A3": 13.8, "largest_move_of_the_host_A": 0.24, "guest_Bader_charge_e": 1.59, "segregation_energy_eV": -0.3}}, {"form": "in place of Cu, 3.4 Å from the plane", "such_places_per_nm2": 10.43, "r²SCAN": {"site_without_the_guest": {"neighbours": "12 Cu at a mean 2.54 Å", "Voronoi_volume_A3": 11.5}, "guest_to_neighbours_A": {"Cu": [2.61, 2.61, 2.62, 2.62, 2.62, 2.62, 2.64, 2.64, 2.64, 2.7, 2.7, 2.71]}, "guest_Voronoi_volume_A3": 13.0, "largest_move_of_the_host_A": 0.26, "guest_Bader_charge_e": 1.57, "segregation_energy_eV": -0.2}}, {"form": "in place of Cu, 2.2 Å from the plane", "such_places_per_nm2": 10.43, "r²SCAN": {"site_without_the_guest": {"neighbours": "11 Cu at a mean 2.52 Å", "Voronoi_volume_A3": 12.0}, "guest_to_neighbours_A": {"Cu": [2.55, 2.55, 2.56, 2.56, 2.6, 2.6, 2.68, 2.68, 2.71, 2.71, 2.8]}, "guest_Voronoi_volume_A3": 13.6, "largest_move_of_the_host_A": 0.29, "guest_Bader_charge_e": 1.56, "segregation_energy_eV": -0.15}}, {"form": "in place of Cu, 2.9 Å from the plane (the tightest site)", "such_places_per_nm2": 10.43, "r²SCAN": {"site_without_the_guest": {"neighbours": "12 Cu at a mean 2.52 Å", "Voronoi_volume_A3": 11.3}, "guest_to_neighbours_A": {"Cu": [2.54, 2.61, 2.61, 2.61, 2.61, 2.64, 2.65, 2.65, 2.66, 2.66, 2.67, 2.67]}, "guest_Voronoi_volume_A3": 12.9, "largest_move_of_the_host_A": 0.3, "guest_Bader_charge_e": 1.56, "segregation_energy_eV": 0.03}}, {"form": "in place of Cu, 0.5 Å from the plane", "such_places_per_nm2": 10.43, "r²SCAN": {"site_without_the_guest": {"neighbours": "10 Cu at a mean 2.47 Å", "Voronoi_volume_A3": 11.7}, "guest_to_neighbours_A": {"Cu": [2.48, 2.55, 2.56, 2.61, 2.62, 2.63, 2.63, 2.65, 2.69, 2.69]}, "guest_Voronoi_volume_A3": 13.9, "largest_move_of_the_host_A": 0.33, "guest_Bader_charge_e": 1.55, "segregation_energy_eV": 0.15}}], "lowest_form": {"segregation_energy_eV": {"r²SCAN": -0.59, "PBEsol": -0.6, "RPBE": -0.46}, "agreement": "The methods agree on the sign. In r²SCAN, PBEsol and RPBE the boundary binds the guest. They span 0.14 eV, or 23% of the largest."}, "cohesion": {"method": "The cell is parted at the weakest cut that was found for the clean boundary (others may be as weak) by 13 Å of vacuum, with a dipole correction, and relaxed. The change in the work of separation is the guest's energy on the faces less that in its lowest form at the boundary (Rice and Wang's measure), so a positive one strengthens it and a negative one embrittles it. This is ideal brittle parting, with no plasticity, and it matters only as far as the guest gathers there. r²SCAN relaxed 4 of the potential's forms on the faces.", "lab_check": "This sort passed its lab check, of the sign of a guest's effect on cohesion in metals. Most of those measurements are loose, and the size of the change is unchecked.", "with_the_guest_in_its_lowest_form_on_or_just_under_either_face": {"form": "in place of Cu, 2.0 Å beneath the outermost plane of a face", "r²SCAN": {"site_without_the_guest": {"neighbours": "12 Cu at a mean 2.52 Å", "Voronoi_volume_A3": 11.4}, "guest_to_neighbours_A": {"Cu": [2.51, 2.61, 2.61, 2.62, 2.62, 2.64, 2.64, 2.65, 2.65, 2.7, 2.7, 2.73]}, "guest_Voronoi_volume_A3": 12.9, "largest_move_of_the_host_A": 0.31, "guest_Bader_charge_e": 1.58, "change_in_work_function_eV": -0.1, "segregation_energy_eV": -0.37}, "change_in_work_of_separation_eV_per_guest": {"r²SCAN": 0.22, "PBEsol": 0.24, "RPBE": 0.12}, "at_this_coverage": {"r²SCAN": {"J_m2": 0.05, "percent_of_the_clean_work": 1.7}}, "agreement": "The methods agree on the sign. In r²SCAN, PBEsol and RPBE it raises the work of separation of the boundary. They span 0.12 eV, or 50% of the largest."}, "with_the_guest_left_where_that_cut_finds_it": {"form": "in place of Cu, 0.2 Å beneath the outermost plane of a face", "r²SCAN": {"site_without_the_guest": {"neighbours": "9 Cu at a mean 2.51 Å"}, "guest_off_that_site_A": 0.34, "guest_to_neighbours_A": {"Cu": [2.61, 2.61, 2.61, 2.61, 2.63, 2.63, 2.75, 2.76, 2.76]}, "largest_move_of_the_host_A": 0.16, "guest_Bader_charge_e": 1.48, "change_in_work_function_eV": -0.18, "segregation_energy_eV": 0.03}, "change_in_work_of_separation_eV_per_guest": {"r²SCAN": 0.62, "PBEsol": 0.62, "RPBE": 0.72}, "at_this_coverage": {"r²SCAN": {"J_m2": 0.13, "percent_of_the_clean_work": 4.9}}, "agreement": "The methods agree on the sign. In r²SCAN, PBEsol and RPBE it raises the work of this parting, which isn't the easiest. They span 0.10 eV, or 14% of the largest."}}, "structure": {"about": "The lowest form at the boundary, relaxed in r²SCAN, in Å, from the guest outwards. The boundary is normal to z.", "cell": [[5.057, 7.585, 0.0], [-5.057, 7.585, 0.0], [0.0, 0.0, 24.346]], "atoms": "Hf 0.00 0.00 0.00; Cu 0.01 -2.21 1.14; Cu 1.35 2.21 0.04; Cu -1.35 2.22 0.04; Cu -2.61 -0.01 -0.46; Cu 2.61 -0.01 -0.46; Cu 0.00 1.63 2.18; Cu -1.28 -2.22 -1.01; Cu 1.29 -2.22 -1.01; Cu 1.27 1.19 -2.23; Cu -1.27 1.19 -2.23; Cu 0.00 -0.91 -2.77; Cu -1.21 -0.55 2.75; Cu 1.22 -0.55 2.75; Cu -2.47 -1.83 1.10; Cu 2.49 -1.83 1.10; Cu -2.49 1.46 2.10; Cu 2.50 1.46 2.10; Cu 0.00 3.33 -1.68; Cu -2.53 -0.92 -2.80; Cu 2.53 -0.92 -2.80; Cu -1.23 3.79 1.74; Cu 1.25 3.79 1.74; Cu 0.00 -2.69 3.50; Cu -2.55 3.33 -1.72; Cu 2.55 3.33 -1.72; Cu 0.00 -4.24 -1.69; Cu -1.36 -3.99 1.76; Cu 1.38 -4.00 1.76; Cu 3.80 1.21 -2.30; Cu -3.81 1.21 -2.30; Cu 0.00 0.73 4.57; Cu -0.01 2.46 -4.04; Cu -3.77 -0.54 2.81; Cu 3.78 -0.54 2.81; Cu 1.26 -3.00 -3.45; Cu -1.26 -3.00 -3.45; Cu 1.26 0.34 -4.60; Cu -1.27 0.34 -4.60; Cu -2.51 -2.62 3.48; Cu 2.52 -2.61 3.48; Cu -1.28 2.83 4.01; Cu 1.27 2.83 4.01; Cu -2.51 0.70 4.57; Cu 2.51 0.70 4.57; Cu 2.53 2.47 -4.07; Cu -2.53 2.47 -4.07; Cu -0.01 -1.76 -5.21; Cu 1.25 -1.36 5.22; Cu -1.26 -1.36 5.22; Cu -1.25 5.35 -0.98; Cu 1.27 5.35 -0.98; Cu 1.23 -5.54 0.00; Cu -1.23 -5.54 0.00; Cu 1.26 4.57 -3.44; Cu -1.27 4.57 -3.44; Cu 0.01 5.81 1.12; Cu 3.79 0.34 -4.62; Cu -3.80 0.34 -4.62; Cu 2.52 -1.76 -5.20; Cu -2.54 -1.76 -5.20; Cu 0.00 4.99 3.50; Cu -1.27 -4.82 4.02; Cu 1.27 -4.82 4.02; Cu 0.01 -6.10 2.13; Cu -0.01 -5.11 -4.07; Cu -0.01 1.61 -6.40; Cu 3.78 -1.36 5.24; Cu -3.78 -1.36 5.24; Cu 0.00 -3.50 5.81; Cu 1.26 1.98 6.37; Cu -1.27 1.98 6.37; Cu -0.01 -0.10 6.99; Cu 1.25 3.72 -5.82; Cu -1.27 3.73 -5.82; Cu 2.52 1.61 -6.40; Cu -2.54 1.61 -6.41; Cu 1.26 -0.51 -6.97; Cu 0.00 4.09 5.80; Cu 1.25 -3.85 -5.84; Cu -1.27 -0.51 -6.97; Cu -1.27 -3.85 -5.84; Cu 0.00 6.65 -2.81; Cu 2.51 -3.49 5.80; Cu -2.52 -3.49 5.81; Cu 2.52 -0.10 7.00; Cu -2.53 -0.10 7.00; Cu 0.00 7.54 -0.49; Cu -0.01 5.82 -5.20; Cu 3.78 -0.51 -6.98; Cu -3.80 -0.51 -6.98; Cu 1.25 -2.20 7.58; Cu -1.27 -2.20 7.58; Cu -0.01 -2.60 -7.61; Cu 0.00 -6.89 4.58; Cu 2.52 -2.60 -7.61; Cu -2.54 -2.60 -7.61; Cu 1.26 -5.62 6.38; Cu -1.27 -5.62 6.38; Cu -0.01 -5.97 -6.41; Cu -0.01 0.75 -8.73; Cu -0.01 3.25 8.15; Cu 1.25 2.88 -8.20; Cu -1.28 2.88 -8.21; Cu 1.25 1.16 8.78; Cu -1.27 1.16 8.78; Cu -0.01 4.98 -7.61; Cu 2.52 0.75 -8.73; Cu -2.54 0.75 -8.73; Cu 2.52 3.25 8.15; Cu -2.54 3.25 8.15; Cu -0.01 -4.34 8.15; Cu 1.26 5.38 7.58; Cu -1.27 5.38 7.58; Cu -0.01 -0.92 9.38; Cu 1.25 -4.70 -8.21; Cu -1.28 -4.70 -8.21; Cu 1.25 -1.37 -9.37; Cu -1.28 -1.37 -9.37; Cu 3.78 1.16 8.78; Cu -3.80 1.16 8.78; Cu 2.52 -0.93 9.38; Cu -2.54 -0.93 9.38; Cu 3.78 -1.37 -9.38; Cu -3.81 -1.37 -9.38; Cu -0.01 7.48 7.00; Cu 1.25 -3.06 9.91; Cu -1.28 -3.06 9.91; Cu -0.02 -3.43 -10.03; Cu 1.25 1.98 -10.54; Cu -1.28 1.98 -10.54; Cu -0.02 2.41 10.55; Cu -0.02 4.16 -10.03; Cu 2.51 -3.43 -10.03; Cu -2.55 -3.43 -10.03; Cu 1.25 4.52 9.91; Cu -1.28 4.52 9.91; Cu -0.02 -0.06 -11.04; Cu -0.01 -6.84 -8.74; Cu 2.51 2.41 10.55; Cu -2.54 2.41 10.55; Cu 1.25 0.36 11.20; Cu -1.28 0.36 11.20; Cu 2.51 -0.06 -11.04; Cu -2.55 -0.06 -11.04; Cu -0.01 6.66 9.38; Cu -0.02 -5.17 10.55; Cu 3.78 0.36 11.20; Cu -3.81 0.36 11.20; Cu -0.02 -1.81 11.71; Cu 1.25 -5.60 -10.54; Cu -1.28 -5.60 -10.54; Cu 2.51 -1.81 11.71; Cu -2.55 -1.81 11.71; Cu 1.25 3.73 -12.13; Cu -1.28 3.73 -12.13; Cu 1.25 -3.86 -12.13; Cu -1.28 -3.86 -12.13; Cu -0.02 5.78 11.71; Cu -0.02 7.52 -11.04"}, "run_times": ["relaxations with the learned potential PET-MAD, which propose the guest's sites, 3 runs (108 to 160 atoms): 149 to 282 s each on 16 vCPUs (AMD EPYC).", "r²SCAN relaxation, 5 runs (108 to 160 atoms): 95 to 499 s each on 8 vCPUs (AMD EPYC, Intel Xeon).", "r²SCAN single point, with a search for lower electronic states, in the DFT code, 2 runs (108 atoms): 354 to 810 s each on 16 vCPUs (AMD EPYC, Intel Xeon).", "PBEsol stresses of the perfect crystal, for its lattice, in the DFT code (1 atoms): 4 s on 16 vCPUs (AMD EPYC).", "PBEsol single point, with a search for lower electronic states, in the DFT code, 2 runs (108 atoms): 319 to 336 s each on 8 vCPUs (AMD EPYC).", "RPBE stresses of the perfect crystal, for its lattice, in the DFT code (1 atoms): 5 s on 16 vCPUs (AMD EPYC).", "RPBE single point, with a search for lower electronic states, in the DFT code, 2 runs (108 atoms): 373 to 466 s each on 8 vCPUs (AMD EPYC).", "r²SCAN relaxation, 6 runs (160 atoms): 120 to 607 s each on 16 vCPUs (AMD EPYC, Intel Xeon, Intel Xeon Platinum 8488C).", "r²SCAN relaxation, 6 runs (160 atoms): 11 to 17 s each on one H100.", "r²SCAN single point, with a search for lower electronic states, in the DFT code, 2 runs (160 atoms): 53 to 70 s each on one H200.", "r²SCAN single point, with a search for lower electronic states, in the DFT code, 9 runs (160 atoms): 54 to 76 s each on one H100.", "PBEsol single point, with a search for lower electronic states, in the DFT code, 3 runs (160 atoms): 28 to 43 s each on one H100.", "PBEsol single point, with a search for lower electronic states, in the DFT code, 2 runs (160 atoms): 25 to 33 s each on one H200.", "RPBE single point, with a search for lower electronic states, in the DFT code, 3 runs (160 atoms): 32 to 38 s each on one H100.", "RPBE single point, with a search for lower electronic states, in the DFT code, 2 runs (160 atoms): 28 to 38 s each on one H200.", "r²SCAN relaxation (160 atoms): 14 s on one H200."]}